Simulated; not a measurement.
{"film": "amorphous In–Si oxide (In:Si = 14:1)", "defect": "an oxygen vacancy", "series": "Oxygen vacancies in amorphous In–Si oxide (In:Si = 14:1), from site to site", "method": "Plane-wave PAW DFT in our DFT code, at the one k-point (¼, ¼, ¼) and at the film's own fixed lattice. r²SCAN found the structures, with the middle of a smooth cutoff at 330 eV in the searches and then at 540 eV. HSE06, DD-PBE0 and HISS are single points at those structures, at 510 eV. DD-PBE0 has 1/ε∞ = 0.252 of exact exchange, by the film's calculated ε∞, and HISS is a double range-separated hybrid. An even number of electrons was relaxed without spin, and then tested for a lower magnetic state in r²SCAN, but in the hybrids only at saddles with a narrow gap. \"HSE06, relaxed\" is no single point, but has each structure converged again in HSE06. At each charge DFT relaxed starting structures about the site, and for a full shell that stayed there a learned potential proposed more. The lowest form at the site was taken, which needn't be the lowest in the cell. Where hops were searched, it then settled, step by step, into any lower minimum that it reaches with its electrons kept, either over less than 0.2 eV or, if that minimum is no hop away, by a way no higher than its lowest hop. Values are for the settled form unless they say otherwise. A vacancy lies at that O site of the perfect film which is left over when all O are matched to those by the least movement, so it can move while trapped electrons stay on some of the same metals. An ionised one often settles at another site, and its main level then includes that move. Annealing, which wasn't done, would let an ionised one find lower sites and the glass close up further about it, and so raise its levels. Where no other start held two electrons, some moved metals or an O by 1 to 3 Å to make room for them, and how fast such a form arises is unknown. A hop moves an O or H by over 1.5 Å to another site, or changes what an H is bonded to. It keeps any trapped electrons at every minimum and saddle on its way, and in r²SCAN has a barrier back of at least 0.15 eV. Its barrier is r²SCAN's highest saddle over the start, with no zero-point energy or correction for images. Where it has several, those within 0.1 eV of that one were tested too, and some lower ones, as where its prefactor is large. Its rate adds the waiting time over any of them that lengthens the wait by a quarter or more in some method. An untested one may still be the slowest. A rate is along that one way, and counts no time in any minimum but the start. A hop's end may fall further. A single hop may be undone, so these aren't the activation energies of diffusion. Climbing-image nudged elastic bands (NEBs) ran towards the likeliest neighbouring minima. A saddle was sought at each hump, and any that converged was relaxed down both sides, until saddles, or NEBs with no hump, joined the two ends, or a few rounds had run. The lowest hops found are given, with each sort of end in turn. Rates are from harmonic transition-state theory with quantum modes and no thermal expansion, times Skodje and Truhlar's tunnelling factor for a parabolic barrier. A prefactor is one saddle's rate divided by exp(−barrier/kT), so it includes the zero-point energy, which the barrier leaves out. Every method's rate has r²SCAN's prefactor, in which any other mode within 15 cm⁻¹ of zero counts as 15. The modes are the whole cell's, at the lower cutoff. Structures and charges are r²SCAN's. A metal counts as bonded to O and to H within 2.65 and 2.45 Å for In and 2.15 and 1.95 Å for Si. A bond to O is broken or made if it passes that by 0.15 Å on both sides. Coordinates are in Å from the O, the vacant site, the H or the middle of two H.", "film's_making": "The film is modelled by 6 cubic and periodic cells of 152 atoms, with no surface and no hydrogen of their own. They're fully oxidised (In at +3, Si at +4), so no cation dopes them, and they have no carriers. A learned potential cooled each from a melt, at 30 K/ps from 1,900 to 700 K, at no pressure. Its cations began mixed at random, and cells so small can't show whether they would separate. 1 more of this film's cells was dropped for beginning to crystallise. r²SCAN relaxed the cells to zero pressure, though a cube keeps a shear stress, mostly of 1 to 2 GPa, and aged them: it put a vacancy (neutral, and +2) or a proton at each O, or a hydride beside each metal atom, relaxed, undid that and relaxed again, and kept forms that were over 0.04 eV lower with no O–O or metal–metal bond. A wider search can still find lower ones. A sputtered or ALD film isn't made so, and its structure may differ.", "known_errors": "A random sample of defects was repeated, across some tens of amorphous oxides of In or Sn with various other cations. At the same structures, 55 r²SCAN barriers differed in VASP by 0.04 eV (root mean square; 5% of their mean). Against the RPA at the same structures, 227 barriers differed by 14% of their mean in r²SCAN, 8% in HSE06, 7% in DD-PBE0 and 18% in HISS (root mean squares). On average r²SCAN's were 7% lower, and HISS's 7% higher. The following tests are of the same methods in amorphous In–Ga–Zn oxides, and not in this film. At 34 sites r²SCAN's search was repeated with twice the effort and another seed. Of their 50 lowest barriers, 37 stayed within 0.05 eV. The rest moved by a median of 24%, and three several-fold, mostly as the defect began in another form. At the full cutoff and with opposite finite differences, 12 hops' r²SCAN prefactors moved by 0.08 of a decade (root mean square; 20%), but the harmonic approximation itself wasn't tested. Converged again in cells eight times as large, in r²SCAN at the lower cutoff, 61 barriers moved by 0.10 eV (root mean square; 12% of their mean), and most where the defect rearranges the film widely. Nine more had saddles whose filled level lay over r²SCAN's conduction edge or within 0.3 eV of it, and at least four of those ionised. Even with their electrons kept at the defect, the nine fell by 25% on average (17% in HSE06 at those structures), and two by over 75%. ", "lab_check": "Nothing that this method gives for defects in this film has been checked against measurements. Against six measured amorphous oxides with Sn or Mg, HSE06's gaps were on average 31% too narrow, and HISS's and DD-PBE0's 12 and 15% off (root mean squares). What follows is of the same method in oxides of In, Ga and Zn alone. We found no measured barrier or rate that is known to be this defect's, so these values are unchecked. Models of films' anneals and transistors' drift that were built on like calculations have missed their tests against measurements.", "cell": {"atoms": "In56 Si4 O92", "side_Å": 12.6, "film's_density_g/cm³": 6.66}, "site": "cell 2, site 110 (In2Si), an O that was chosen at random, apart from its cell's others", "charges": [{"charge": "+2", "start": {"vacant_O_site_in_the_perfect_film,_which_isn't_the_chosen_one": {"its_metals_(and_how_many_O_each_has)": "In at 2.21 Å (6 O), In at 2.22 Å (5 O), In at 2.22 Å (5 O), In at 2.25 Å (5 O)", "Bader_charge_e": -1.29, "electron's_potential_energy_over_the_mean_at_O_eV": 0.41}}, "search": "11 relaxations at neighbouring places, 21 NEBs and 18 saddles", "hops": [{"hop": "the vacancy moves", "saddles_on_the_way": 1, "film's_change": {"furthest_move": "O by 2.58 Å", "move_over_0.5_Å": "6 O and 4 In", "bonds_broken": "5 In–O", "bonds_made": "7 In–O"}, "saddle": {"its_unstable_mode_moves_most": "O", "moving_O's_metals": "In at 1.98 Å (5 O), In at 2.01 Å (5 O)", "atoms_within_3.5_Å_of_the_moving_O_xyz": "O 0.00 0.00 0.00; In 1.70 0.15 1.00; In -1.47 -1.35 -0.25; O 1.66 2.18 -0.17; O -2.82 0.09 0.27; O 1.13 -1.65 2.08; O -1.05 2.77 -0.79; In -2.33 2.00 0.64; O -1.76 -1.31 -2.30; Si 0.36 3.18 -0.12; O -0.22 1.04 -3.15; O -0.88 -3.30 0.26", "imaginary_wavenumber_cm⁻¹": 132}, "end": {"metals_about_the_emptied_site": "In3"}, "end_over_the_start_eV": {"r²SCAN": 0.83, "HSE06": 1.03, "DD-PBE0": 1.03, "HISS": 1.21, "HSE06, relaxed": 1.05}, "barrier_eV": {"r²SCAN": 1.77, "HSE06": 1.86, "DD-PBE0": 1.86, "HISS": 1.97, "HSE06, relaxed": 1.87}, "barrier's_range_across_methods": {"eV": 0.19, "percent_of_their_mean": 10}, "zero-point_change_eV": 0.0, "rates": {"100 °C": {"prefactor_THz": 1.5, "log10_of_the_rate_per_second": {"r²SCAN": -11.8, "HSE06": -12.9, "DD-PBE0": -12.9, "HISS": -14.4, "HSE06, relaxed": -13.1}, "range_in_decades": 2.6}, "250 °C": {"prefactor_THz": 1.5, "log10_of_the_rate_per_second": {"r²SCAN": -4.9, "HSE06": -5.7, "DD-PBE0": -5.7, "HISS": -6.8, "HSE06, relaxed": -5.9}, "range_in_decades": 1.9}, "400 °C": {"prefactor_THz": 1.5, "log10_of_the_rate_per_second": {"r²SCAN": -1.1, "HSE06": -1.7, "DD-PBE0": -1.7, "HISS": -2.5, "HSE06, relaxed": -1.8}, "range_in_decades": 1.5}}}, {"hop": "the vacancy moves", "saddles_on_the_way": 1, "film's_change": {"furthest_move": "O by 2.64 Å", "move_over_0.5_Å": "6 O, 1 Si and 3 In", "bonds_broken": "6 In–O and 1 Si–O", "bonds_made": "6 In–O and 1 Si–O"}, "saddle": {"its_unstable_mode_moves_most": "O", "moving_O's_metals": "In at 1.98 Å (5 O), In at 2.08 Å (5 O)", "atoms_within_3.5_Å_of_the_moving_O_xyz": "O 0.00 0.00 0.00; In 1.35 -1.23 0.78; In -2.01 0.46 0.23; Si 0.06 2.46 -0.25; O -1.12 1.97 -1.20; O -0.16 2.17 1.37; O 1.64 2.38 -0.64; O -2.58 -1.49 0.02; O 0.74 -2.87 -0.78; O -0.13 -0.43 -3.21; O 2.32 0.07 2.32; In -1.44 -3.07 -0.54", "imaginary_wavenumber_cm⁻¹": 79}, "end": {"metals_about_the_emptied_site": "In2Si"}, "end_over_the_start_eV": {"r²SCAN": 1.23, "HSE06": 1.33, "DD-PBE0": 1.34, "HISS": 1.51, "HSE06, relaxed": 1.35}, "barrier_eV": {"r²SCAN": 1.98, "HSE06": 2.09, "DD-PBE0": 2.11, "HISS": 2.36, "HSE06, relaxed": 2.09}, "barrier's_range_across_methods": {"eV": 0.38, "percent_of_their_mean": 18}, "zero-point_change_eV": -0.08, "rates": {"100 °C": {"prefactor_THz": 450.0, "log10_of_the_rate_per_second": {"r²SCAN": -12.1, "HSE06": -13.6, "DD-PBE0": -13.8, "HISS": -17.2, "HSE06, relaxed": -13.6}, "range_in_decades": 5.2}, "250 °C": {"prefactor_THz": 330.0, "log10_of_the_rate_per_second": {"r²SCAN": -4.5, "HSE06": -5.6, "DD-PBE0": -5.8, "HISS": -8.2, "HSE06, relaxed": -5.6}, "range_in_decades": 3.7}, "400 °C": {"prefactor_THz": 290.0, "log10_of_the_rate_per_second": {"r²SCAN": -0.3, "HSE06": -1.2, "DD-PBE0": -1.3, "HISS": -3.2, "HSE06, relaxed": -1.2}, "range_in_decades": 2.9}}}, {"hop": "the vacancy moves", "saddles_on_the_way": 1, "film's_change": {"furthest_move": "O by 2.84 Å", "move_over_0.5_Å": "5 O and 3 In", "bonds_broken": "6 In–O", "bonds_made": "6 In–O"}, "saddle": {"its_unstable_mode_moves_most": "O", "moving_O's_metals": "In at 2.05 Å (5 O), In at 2.17 Å (6 O)", "atoms_within_3.5_Å_of_the_moving_O_xyz": "O 0.00 0.00 0.00; In -0.23 -1.71 1.10; In 1.68 -0.49 -1.29; O 1.35 -2.43 -0.41; O 2.68 0.87 0.33; In -2.08 1.36 -1.57; O 0.25 2.92 -0.94; O -2.31 -0.61 -1.98; O -2.94 1.59 0.26; O 1.78 1.39 -2.53; O -2.05 -2.64 0.79", "imaginary_wavenumber_cm⁻¹": 60}, "end": {"metals_about_the_emptied_site": "In3"}, "end_over_the_start_eV": {"r²SCAN": 0.73, "HSE06": 0.95, "DD-PBE0": 0.96, "HISS": 1.26, "HSE06, relaxed": 0.97}, "barrier_eV": {"r²SCAN": 2.06, "HSE06": 2.21, "DD-PBE0": 2.22, "HISS": 2.45, "HSE06, relaxed": 2.24}, "barrier's_range_across_methods": {"eV": 0.39, "percent_of_their_mean": 17}, "zero-point_change_eV": -0.06, "rates": {"100 °C": {"prefactor_THz": 87.0, "log10_of_the_rate_per_second": {"r²SCAN": -13.8, "HSE06": -16.0, "DD-PBE0": -16.1, "HISS": -19.1, "HSE06, relaxed": -16.3}, "range_in_decades": 5.3}, "250 °C": {"prefactor_THz": 73.0, "log10_of_the_rate_per_second": {"r²SCAN": -6.0, "HSE06": -7.5, "DD-PBE0": -7.6, "HISS": -9.7, "HSE06, relaxed": -7.7}, "range_in_decades": 3.8}, "400 °C": {"prefactor_THz": 68.0, "log10_of_the_rate_per_second": {"r²SCAN": -1.6, "HSE06": -2.7, "DD-PBE0": -2.8, "HISS": -4.5, "HSE06, relaxed": -3.0}, "range_in_decades": 2.9}}}]}, {"charge": "0", "start": {"vacant_O_site_in_the_perfect_film": {"its_metals_(and_how_many_O_each_has)": "Si at 1.65 Å (4 O), In at 2.15 Å (5 O), In at 2.28 Å (6 O)", "Bader_charge_e": -1.52, "electron's_potential_energy_over_the_mean_at_O_eV": -0.6}, "trapped_electrons": {"of_the_highest_filled_level": "Si with 3 O has 19% (and gains 0.83 e), In with 4 O has 16% (and gains 0.48 e)", "closest_of_those_metals": "Si–In at 2.67 Å, against 3.10 in the perfect film"}}, "search": "15 relaxations at neighbouring places, 11 NEBs and 12 saddles", "ionising": "It can give electrons to the conduction band. In r²SCAN the lowest such way found has its top 0.53 eV over the start. That is only an upper bound, and has no rate, since the band lies well over its true edge at this k-point. That way is lower than any hop that was found at this charge, so in r²SCAN it would probably ionise first.", "hops": [{"hop": "the vacancy moves", "saddles_on_the_way": 1, "film's_change": {"furthest_move": "O by 3.68 Å", "move_over_0.5_Å": "3 O and 1 In", "bonds_broken": "8 In–O", "bonds_made": "3 In–O and 1 Si–O"}, "saddle": {"its_unstable_mode_moves_most": "O", "moving_O's_metals": "In at 2.11 Å (5 O), In at 2.11 Å (5 O), In at 2.41 Å (5 O)", "atoms_within_3.5_Å_of_the_moving_O_xyz": "O 0.00 0.00 0.00; In -1.00 -1.25 -1.37; In -1.27 0.63 1.56; In 2.40 0.23 0.04; In 0.43 2.72 -0.13; O -1.66 2.23 0.15; O 0.26 2.09 2.05; O 0.02 -0.37 -3.01; O 0.53 -2.81 -1.02; Si 1.53 0.00 -2.73; O 1.10 -2.31 1.94; O 2.47 2.34 -0.13; O -2.64 0.43 -2.17", "imaginary_wavenumber_cm⁻¹": 140}, "end": {"trapped_electrons": {"of_the_highest_filled_level": "In with 3 O has 22% (and gains 0.62 e), In with 4 O has 17% (and gains 0.49 e)", "closest_of_those_metals": "In–In at 2.85 Å, against 3.61 in the perfect film"}, "metals_about_the_emptied_site": "In3"}, "end_over_the_start_eV": {"r²SCAN": -2.06, "HSE06": -2.07, "DD-PBE0": -2.08, "HISS": -2.15, "HSE06, relaxed": -2.09}, "barrier_eV": {"r²SCAN": 0.96}, "zero-point_change_eV": -0.06, "notes": ["At the saddle, in HSE06, DD-PBE0, HISS and relaxed HSE06, the electrons lie in the conduction band, so there is no value.", "At the saddle, in r²SCAN, the highest filled level lies over the conduction edge or within 0.3 eV of it, so in a larger cell the band may take its electrons.", "At the saddle, in HSE06, DD-PBE0 and HISS, two electrons are unpaired, though the structure was found without spin.", "At the saddle, the program warns of gap_may_close in HSE06, DD-PBE0, HISS and relaxed HSE06."]}], "notes": ["The search went on past any minimum in which its electrons stayed on the same two metals, or in the same lone pair of a Sn, Sb or Ge, and counted that as its own site."]}], "note_on_the_runs": "A run of rough relaxations has up to four, with the time of all and the steps of the longest.", "run_times": ["rough r²SCAN relaxations of a search, in our DFT code, 7 runs (151 atoms): 293 to 1,586 s each on 4 vCPUs (AMD EPYC, Intel Xeon).", "rough r²SCAN bands, with their saddles and descents, in our DFT code, 32 runs (151 atoms): 288 to 3,879 s each on 4 vCPUs (AMD EPYC, Intel Xeon).", "r²SCAN saddle search and single point, in our DFT code, 5 runs (151 atoms): 591 to 1,123 s each on 8 vCPUs (Intel Xeon).", "single points in HSE06, DD-PBE0, HISS, with the search for lower states, in our DFT code, 8 runs (151 atoms): 36 to 175 s each on one H100.", "HSE06 saddle search and single point, in our DFT code, 4 runs (151 atoms): 27 to 44 s each on one H100.", "r²SCAN relaxation and single point, in our DFT code, 4 runs (151 atoms): 306 to 664 s each on 8 vCPUs (AMD EPYC, Intel Xeon).", "HSE06 relaxation and single point, in our DFT code, 4 runs (151 atoms): 20 to 34 s each on one H100.", "the whole cell's rough r²SCAN force constants, by finite differences, in our DFT code, 4 runs (151 atoms): 2,091 to 8,252 s each on 16 vCPUs (AMD EPYC, Intel Xeon).", "the whole cell's rough r²SCAN force constants, by finite differences, in our DFT code, 2 runs (151 atoms): 133 to 166 s each on one H100."]}